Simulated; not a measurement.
{"material": "Pnma PtGe(011) on Cmcm Ta₃N₅(001)", "family": "metals on semiconductors and insulators", "design": {"substrate": "Ta3N5", "film": "PtGe", "fit": 1}, "method": "One abrupt interface between two stoichiometric slabs in vacuum, at 0 K, with the film strained to the substrate. Indices are on the axes of each space group's standard setting. Each crystal was relaxed beforehand in r²SCAN+rVV10 in VASP. The learned potential PET-MAD ranked its faces and endings, and with D3 chose the arrangement, and but for magnetic metals and some other magnets set the film's thinning and inner displacements and each slab's far face, which DFT holds as they are. r²SCAN+rVV10 in our DFT code (PAW, 480 eV, dipole correction) relaxed up to 6 Å on each side of the interface, and the same atoms of each slab alone, for up to three pairs of endings. The values are those of the pair with the highest work of separation less the cost of its two cuts, which is the potential's less what the bare slabs gain in DFT. Band edges are those of the unstrained bulk crystals in HSE06, plus any spin–orbit shift from r²SCAN in VASP, lined up by the atoms' potentials in each slab's middle, and followed to the interface along any field there.", "check_against_measurements": {"summary": "The barriers were compared with published measurements on 249 pairs, whatever face was measured and with a pair's two barriers related by its measured gap, and were 0.45 eV off for electrons and 0.53 for holes (root mean square), with the largest misses on wide gaps. Their differences between two substrates under one metal beat predicting none, though for electrons only narrowly without the gaps of over 5 eV, but those between two metals on one substrate didn't: they were 0.44 eV off against 0.38, though 70% of those measured at 0.2 eV or more had the right sign. The works were compared with those of 62 pairs, mostly from liquid drops on ceramics or glass and then raised by 28% (the median by which the solid metals' calculated surface energies exceed their liquids' measured surface tensions), and were 0.76 J/m² too high on average, most of all on nitrides, SiC and diamond, and their differences were worse than predicting none (1.04 against 0.54 J/m²). The dipole is unchecked. Where two metals' barriers were calculated to differ by 0.65 eV or more, the measured difference was typically a third of that, so a ranking of metals is the calculation's, and may not hold in real contacts. The 25 electron barriers that were calculated at 0.6 eV or less, with 1.5 eV or more for holes, were 0.5 eV too low on average. About a fifth of the library was added after this comparison: most of its magnets, ordered alloys and semimetals, every crystal of over 24 atoms, and those with Pr, Nd or a noble gas. Eleven electron barriers with those metals, seven of them Cr's, were then 0.77 eV off, or 0.43 without Cr on BN, which was 2.2 eV too low. Three more were stopped unfinished.", "properties": {"electron barrier": {"bar": "missed, with an error in a change of substrate of 0.63 eV, against a bar of 0.40 and 1.31 for predicting no change", "least_change_taken_as_resolved": "0.65 eV"}, "hole barrier": {"bar": "missed, with an error in a change of substrate of 0.80 eV, against a bar of 0.40 and 1.71 for predicting no change", "least_change_taken_as_resolved": "0.8 eV"}}, "failed": {"a barrier's change between two metals on one substrate": "an error of 0.44 eV, against a bar of 0.40 and 0.38 for predicting no change", "work of separation": "an error in a change of 1.04 J/m², against a bar of 0.45 and 0.54 for predicting no change"}}, "known_limit": "Against measurements of liquid metals on crystals with a gap, this method's works of separation did worse than predicting no change. They are those of ideal, clean faces, and can be many times the measured ones, above all on diamond, SiC and nitrides. Our DFT code often warns that a k-mesh, which is shifted off Γ, lacks the crystal's symmetry. For 107 bulk crystals with that warning, the HSE06 gaps were within 0.1 eV of VASP's. Its effect on the slabs is untested.", "warnings": ["Nothing tests how far the two crystals would react in time, or whether this interface could be grown. Other faces, endings or oxygen contents can give very different values."], "substrate": {"formula": "Ta3N5", "space_group": "Cmcm", "lattice_lengths_A": [3.874, 10.24, 10.272], "face": "(001)", "cells_in_the_ending": 1, "outer_planes_before_relaxing": "TaN, N at 0.6 Å, TaN at 2.0 Å", "on_the_relaxed_bare_face": "each element's outermost atom lies at a depth of 0.0 Å for N and 0.2 Å for Ta", "hse06_gap_eV": 2.24, "r2scan_rvv10_gap_without_spin_orbit_coupling_eV": 1.58, "spin_orbit_coupling_included": true, "bare_ionisation_energy_eV": 5.39, "bare_electron_affinity_eV": 3.16}, "film": {"formula": "PtGe", "space_group": "Pnma", "lattice_lengths_A": [5.757, 3.713, 6.092], "face": "(011)", "cells_in_the_ending": 1, "outer_planes_before_relaxing": "Ge₂, Pt₂ at 0.9 Å, Pt₂ at 1.3 Å, Ge₂ at 2.1 Å", "on_the_relaxed_bare_face": "each element's outermost atom lies at a depth of 0.0 Å for Ge and 1.1 Å for Pt", "note": "The lattice lengths are the unstrained crystal's, and the bare levels the strained film's.", "bare_work_function_eV": 4.91}, "fit": "2 cells of PtGe(011) on 4 of Ta₃N₅(001), with [100] along [1-10], in 79.3 Å² and 224 atoms; the film is strained by +1.6% and −4.9% in the plane and +3.4% along its normal", "values": {"electron_barrier_eV": 0.33, "hole_barrier_eV": 1.91, "work_of_separation_J_per_m2": 1.56, "shortest_distance_across_A": 1.9, "interface_dipole_eV": 1.42}, "standard_errors": {}, "definitions": {"electron_barrier_eV": "The substrate's conduction edge less the Fermi level.", "hole_barrier_eV": "The Fermi level less the substrate's valence edge.", "work_of_separation_J_per_m2": "The energy to part the interface into two relaxed slabs, with the film still strained.", "shortest_distance_across_A": "The shortest distance between an atom of the substrate and one of the film.", "interface_dipole_eV": "How far joining raises the film's levels against the substrate's, from where a common vacuum level puts them."}, "search": ["the learned potential PET-MAD, with D3's dispersion, relaxed 32 placings, and has a work of separation of 1.55 J/m² for this one", "Ta₃N₅ ends, before relaxing and in one cell of its face, in TaN, N at 0.6 Å, TaN at 2.0 Å", "PtGe ends, before relaxing and in one cell of its face, in Ge₂, Pt₂ at 0.9 Å, Pt₂ at 1.3 Å, Ge₂ at 2.1 Å"], "other_endings": [], "bonding": "shortest distance across 1.90 Å (Ge–N, the film's atom first); contacts within 1.17 times their covalent radii and 0.7 Å of both atoms' shortest: Ge–N 5.0 per nm² at 1.90–1.98 Å, Pt–Ta 6.3 per nm² at 2.72–3.16 Å", "structure": {"cell_A": [[-1.937, 5.12, 0.0], [-13.559, -5.12, 0.0], [0.0, 0.0, 51.2]], "symbols": "Ta N N Ta N N N Ta Ta N N Ta N N N Ta Ta N N Ta N N N Ta Ta N N Ta N N N Ta Ta N N Ta N N N Ta Ta N N Ta N N N Ta Ta N N Ta N N N Ta Ta N N Ta N N N Ta Ta N N Ta N N N Ta Ta N N Ta N N N Ta Ta N N Ta N N N Ta Ta N N Ta N N N Ta Ta N N Ta N N N Ta Ta N N Ta N N N Ta Ta N N Ta N N N Ta Ta N N Ta N N N Ta Ta N N Ta N N N Ta Ta N N Ta N N N Ta Ta N N Ta N N N Ta Ta N N Ta N N N Ta Ge Ge Pt Pt Pt Pt Ge Ge Ge Ge Pt Pt Pt Pt Ge Ge Ge Ge Pt Pt Pt Pt Ge Ge Ge Ge Pt Pt Pt Pt Ge Ge Ge Ge Pt Pt Pt Pt Ge Ge Ge Ge Pt Pt Pt Pt Ge Ge Ge Ge Pt Pt Pt Pt Ge Ge Ge Ge Pt Pt Pt Pt Ge Ge", "substrate_atoms": 160, "positions_from_the_learned_potential_A": [[-7.75, 1.46, 6.89], [-9.69, 2.02, 6.62], [-7.75, -0.3, 7.34], [-7.75, -1.88, 8.45], [-7.75, 2.51, 8.56], [-7.75, -0.46, 9.96], [-9.69, 1.99, 10.36], [-7.75, 1.38, 10.56], [-7.75, -1.37, 11.77], [-5.81, -1.96, 11.91], [-7.75, 0.48, 12.38], [-7.75, 2.02, 13.72], [-7.75, -2.43, 13.72], [-7.75, 0.48, 15.06], [-5.81, -1.96, 15.53], [-7.75, -1.37, 15.67], [-7.75, 1.37, 16.9], [-9.69, 1.96, 17.04], [-7.75, -0.48, 17.51], [-7.75, -2.02, 18.86], [-7.75, 2.43, 18.86], [-7.75, -0.48, 20.2], [-9.69, 1.96, 20.67], [-7.75, 1.37, 20.81], [-7.75, -1.37, 22.04], [-5.81, -1.96, 22.18], [-7.75, 0.48, 22.65], [-7.75, 2.02, 23.99], [-7.75, -2.43, 23.99], [-7.75, 0.48, 25.34], [-5.81, -1.96, 25.8], [-7.75, -1.37, 25.94], [-7.73, 1.4, 27.14], [-9.7, 2.0, 27.38], [-7.72, -0.43, 27.8], [-7.81, -1.94, 29.16], [-7.75, 2.55, 29.14], [-8.1, -0.37, 30.59], [-9.74, 2.08, 30.88], [-7.88, 1.49, 30.85], [-3.88, 1.46, 6.89], [-5.81, 2.02, 6.62], [-3.88, -0.3, 7.34], [-5.81, 3.24, 8.45], [-3.87, 2.51, 8.56], [-3.87, -0.46, 9.96], [-5.81, 1.99, 10.36], [-3.87, 1.38, 10.56], [-3.87, -1.37, 11.77], [-3.87, 3.16, 11.91], [-3.87, 0.48, 12.38], [-3.87, 2.02, 13.72], [-5.81, 2.69, 13.72], [-3.87, 0.48, 15.06], [-3.87, 3.16, 15.53], [-3.87, -1.37, 15.67], [-3.87, 1.37, 16.9], [-5.81, 1.96, 17.04], [-3.87, -0.48, 17.51], [-5.81, 3.1, 18.86], [-3.87, 2.43, 18.86], [-3.87, -0.48, 20.2], [-5.81, 1.96, 20.67], [-3.87, 1.37, 20.81], [-3.87, -1.37, 22.04], [-3.87, 3.16, 22.18], [-3.87, 0.48, 22.65], [-3.87, 2.02, 23.99], [-5.81, 2.69, 23.99], [-3.87, 0.48, 25.34], [-3.87, 3.16, 25.8], [-3.87, -1.37, 25.94], [-3.85, 1.36, 27.15], [-5.81, 1.95, 27.32], [-3.86, -0.5, 27.76], [-5.76, 3.12, 29.17], [-3.83, 2.39, 29.15], [-3.71, -0.51, 30.36], [-5.8, 1.77, 30.93], [-3.8, 1.22, 30.83], [-13.56, -3.66, 6.89], [-1.94, 2.02, 6.62], [-1.94, 4.82, 7.34], [-1.94, 3.24, 8.45], [-13.56, -2.61, 8.56], [-1.94, 4.66, 9.96], [-1.94, 1.99, 10.36], [-13.56, -3.74, 10.56], [-1.94, 3.75, 11.77], [-13.56, -1.96, 11.91], [-13.56, -4.64, 12.38], [-13.56, -3.1, 13.72], [-1.94, 2.69, 13.72], [-13.56, -4.64, 15.06], [-13.56, -1.96, 15.53], [-1.94, 3.75, 15.67], [-13.56, -3.75, 16.9], [-1.94, 1.96, 17.04], [-1.94, 4.64, 17.51], [-1.94, 3.1, 18.86], [-13.56, -2.69, 18.86], [-1.94, 4.64, 20.2], [-1.94, 1.96, 20.67], [-13.56, -3.75, 20.81], [-1.94, 3.75, 22.04], [-13.56, -1.96, 22.18], [-13.56, -4.64, 22.65], [-13.56, -3.1, 23.99], [-1.94, 2.69, 23.99], [-13.56, -4.64, 25.34], [-13.56, -1.96, 25.8], [-1.94, 3.75, 25.94], [-13.58, -3.75, 27.15], [-1.93, 1.96, 27.31], [-1.94, 4.64, 27.77], [-1.91, 3.16, 29.18], [-13.57, -2.71, 29.16], [-1.85, 4.64, 30.43], [-1.89, 1.89, 30.99], [-13.47, -3.85, 30.92], [-11.62, 1.46, 6.89], [-11.63, -3.1, 6.62], [-11.62, -0.3, 7.34], [-11.62, -1.88, 8.45], [-9.69, -2.61, 8.56], [-11.62, -0.46, 9.96], [-11.62, -3.13, 10.36], [-11.62, 1.38, 10.56], [-11.62, -1.37, 11.77], [-9.69, -1.96, 11.91], [-11.62, 0.48, 12.38], [-9.69, -3.1, 13.72], [-11.62, -2.43, 13.72], [-11.62, 0.48, 15.06], [-9.69, -1.96, 15.53], [-11.62, -1.37, 15.67], [-11.62, 1.37, 16.9], [-11.62, -3.16, 17.04], [-11.62, -0.48, 17.51], [-11.62, -2.02, 18.86], [-9.69, -2.69, 18.86], [-11.62, -0.48, 20.2], [-11.62, -3.16, 20.67], [-11.62, 1.37, 20.81], [-11.62, -1.37, 22.04], [-9.69, -1.96, 22.18], [-11.62, 0.48, 22.65], [-9.69, -3.1, 23.99], [-11.62, -2.43, 23.99], [-11.62, 0.48, 25.34], [-9.69, -1.96, 25.8], [-11.62, -1.37, 25.94], [-11.63, 1.37, 27.16], [-11.63, -3.13, 27.36], [-11.6, -0.45, 27.81], [-11.66, -1.99, 29.19], [-9.71, -2.66, 29.15], [-11.77, -0.46, 30.65], [-11.61, -3.21, 30.83], [-11.64, 1.44, 30.96], [-11.64, 1.3, 44.58], [-6.6, -1.76, 44.57], [-11.76, -2.67, 43.56], [-9.32, 1.14, 43.57], [-8.87, -1.64, 43.44], [-13.25, -0.28, 43.44], [-10.91, -0.56, 42.5], [-7.29, 0.11, 42.5], [-8.02, -2.98, 41.39], [-11.56, -3.84, 41.39], [-10.1, -2.01, 40.37], [-7.64, 1.74, 40.38], [-7.08, -0.96, 40.15], [-11.46, 0.39, 40.14], [-9.15, 0.1, 39.13], [-12.33, -1.77, 39.15], [-8.11, 2.75, 38.12], [-9.77, -3.07, 38.1], [-8.22, -1.34, 37.12], [-12.55, -0.1, 37.11], [-12.04, -2.84, 36.85], [-9.68, 1.03, 36.87], [-7.34, 0.73, 35.91], [-10.51, -1.09, 35.81], [-11.1, -4.15, 34.77], [-7.95, -2.47, 34.82], [-13.23, -3.14, 33.62], [-10.72, 0.51, 33.8], [-10.14, -2.22, 33.46], [-7.94, 1.58, 33.62], [-12.15, -1.08, 32.47], [-8.49, -0.7, 32.48], [-4.86, 3.86, 44.58], [-13.38, -4.32, 44.57], [-4.98, -0.11, 43.56], [-2.54, 3.7, 43.57], [-2.09, 0.92, 43.44], [-6.47, 2.28, 43.44], [-4.13, 2.0, 42.5], [-14.07, -2.45, 42.5], [-1.24, -0.42, 41.39], [-4.78, -1.28, 41.39], [-3.32, 0.55, 40.37], [-14.42, -0.82, 40.38], [-13.86, -3.52, 40.15], [-4.68, 2.95, 40.14], [-2.37, 2.66, 39.13], [-5.55, 0.79, 39.15], [-14.89, 0.19, 38.12], [-2.99, -0.51, 38.1], [-1.43, 1.27, 37.07], [-5.79, 2.46, 37.18], [-5.28, -0.27, 36.87], [-2.85, 3.67, 36.86], [-14.07, -1.78, 35.86], [-3.75, 1.54, 35.93], [-6.35, 3.43, 34.85], [-1.18, 0.2, 34.74], [-6.44, -0.74, 33.88], [-4.09, 3.17, 33.9], [-3.52, 0.48, 33.68], [-14.53, -0.67, 33.66], [-5.66, 1.52, 32.84], [-2.0, 2.34, 32.83]], "relaxed_positions_A": [[-7.75, 1.46, 6.89], [-9.69, 2.02, 6.62], [-7.75, -0.3, 7.34], [-7.75, -1.88, 8.45], [-7.75, 2.51, 8.56], [-7.75, -0.46, 9.96], [-9.69, 1.99, 10.36], [-7.75, 1.38, 10.56], [-7.75, -1.37, 11.77], [-5.81, -1.96, 11.91], [-7.75, 0.48, 12.38], [-7.75, 2.02, 13.72], [-7.75, -2.43, 13.72], [-7.75, 0.48, 15.06], [-5.81, -1.96, 15.53], [-7.75, -1.37, 15.67], [-7.75, 1.37, 16.9], [-9.69, 1.96, 17.04], [-7.75, -0.48, 17.51], [-7.75, -2.02, 18.86], [-7.75, 2.43, 18.86], [-7.75, -0.48, 20.2], [-9.69, 1.96, 20.67], [-7.75, 1.37, 20.81], [-7.75, -1.37, 22.04], [-5.81, -1.96, 22.18], [-7.75, 0.48, 22.65], [-7.75, 2.02, 23.99], [-7.75, -2.43, 23.99], [-7.75, 0.48, 25.34], [-5.81, -1.96, 25.8], [-7.75, -1.37, 25.94], [-7.74, 1.4, 27.15], [-9.7, 2.0, 27.36], [-7.74, -0.43, 27.8], [-7.81, -1.94, 29.15], [-7.74, 2.53, 29.11], [-8.06, -0.42, 30.59], [-9.74, 2.02, 30.82], [-7.87, 1.44, 30.83], [-3.88, 1.46, 6.89], [-5.81, 2.02, 6.62], [-3.88, -0.3, 7.34], [-5.81, 3.24, 8.45], [-3.87, 2.51, 8.56], [-3.87, -0.46, 9.96], [-5.81, 1.99, 10.36], [-3.87, 1.38, 10.56], [-3.87, -1.37, 11.77], [-3.87, 3.16, 11.91], [-3.87, 0.48, 12.38], [-3.87, 2.02, 13.72], [-5.81, 2.69, 13.72], [-3.87, 0.48, 15.06], [-3.87, 3.16, 15.53], [-3.87, -1.37, 15.67], [-3.87, 1.37, 16.9], [-5.81, 1.96, 17.04], [-3.87, -0.48, 17.51], [-5.81, 3.1, 18.86], [-3.87, 2.43, 18.86], [-3.87, -0.48, 20.2], [-5.81, 1.96, 20.67], [-3.87, 1.37, 20.81], [-3.87, -1.37, 22.04], [-3.87, 3.16, 22.18], [-3.87, 0.48, 22.65], [-3.87, 2.02, 23.99], [-5.81, 2.69, 23.99], [-3.87, 0.48, 25.34], [-3.87, 3.16, 25.8], [-3.87, -1.37, 25.94], [-3.85, 1.35, 27.15], [-5.8, 1.94, 27.3], [-3.85, -0.51, 27.76], [-5.75, 3.09, 29.15], [-3.82, 2.34, 29.13], [-3.69, -0.58, 30.39], [-5.78, 1.75, 30.92], [-3.8, 1.16, 30.85], [-13.56, -3.66, 6.89], [-1.94, 2.02, 6.62], [-1.94, 4.82, 7.34], [-1.94, 3.24, 8.45], [-13.56, -2.61, 8.56], [-1.94, 4.66, 9.96], [-1.94, 1.99, 10.36], [-13.56, -3.74, 10.56], [-1.94, 3.75, 11.77], [-13.56, -1.96, 11.91], [-13.56, -4.64, 12.38], [-13.56, -3.1, 13.72], [-1.94, 2.69, 13.72], [-13.56, -4.64, 15.06], [-13.56, -1.96, 15.53], [-1.94, 3.75, 15.67], [-13.56, -3.75, 16.9], [-1.94, 1.96, 17.04], [-1.94, 4.64, 17.51], [-1.94, 3.1, 18.86], [-13.56, -2.69, 18.86], [-1.94, 4.64, 20.2], [-1.94, 1.96, 20.67], [-13.56, -3.75, 20.81], [-1.94, 3.75, 22.04], [-13.56, -1.96, 22.18], [-13.56, -4.64, 22.65], [-13.56, -3.1, 23.99], [-1.94, 2.69, 23.99], [-13.56, -4.64, 25.34], [-13.56, -1.96, 25.8], [-1.94, 3.75, 25.94], [-13.58, -3.75, 27.16], [-1.93, 1.95, 27.28], [-1.95, 4.63, 27.77], [-1.93, 3.17, 29.18], [-13.61, -2.73, 29.14], [-1.88, 4.58, 30.47], [-1.9, 1.86, 31.0], [-13.47, -3.89, 30.9], [-11.62, 1.46, 6.89], [-11.63, -3.1, 6.62], [-11.62, -0.3, 7.34], [-11.62, -1.88, 8.45], [-9.69, -2.61, 8.56], [-11.62, -0.46, 9.96], [-11.62, -3.13, 10.36], [-11.62, 1.38, 10.56], [-11.62, -1.37, 11.77], [-9.69, -1.96, 11.91], [-11.62, 0.48, 12.38], [-9.69, -3.1, 13.72], [-11.62, -2.43, 13.72], [-11.62, 0.48, 15.06], [-9.69, -1.96, 15.53], [-11.62, -1.37, 15.67], [-11.62, 1.37, 16.9], [-11.62, -3.16, 17.04], [-11.62, -0.48, 17.51], [-11.62, -2.02, 18.86], [-9.69, -2.69, 18.86], [-11.62, -0.48, 20.2], [-11.62, -3.16, 20.67], [-11.62, 1.37, 20.81], [-11.62, -1.37, 22.04], [-9.69, -1.96, 22.18], [-11.62, 0.48, 22.65], [-9.69, -3.1, 23.99], [-11.62, -2.43, 23.99], [-11.62, 0.48, 25.34], [-9.69, -1.96, 25.8], [-11.62, -1.37, 25.94], [-11.64, 1.39, 27.17], [-11.64, -3.13, 27.34], [-11.63, -0.45, 27.81], [-11.69, -1.96, 29.2], [-9.73, -2.62, 29.13], [-11.83, -0.51, 30.69], [-11.63, -3.3, 30.74], [-11.64, 1.42, 30.93], [-11.5, 1.36, 44.54], [-6.46, -1.7, 44.54], [-11.61, -2.62, 43.52], [-9.18, 1.2, 43.53], [-8.72, -1.59, 43.41], [-13.11, -0.23, 43.41], [-10.77, -0.5, 42.46], [-7.15, 0.17, 42.47], [-7.88, -2.93, 41.35], [-11.42, -3.78, 41.35], [-9.95, -1.95, 40.33], [-7.5, 1.8, 40.35], [-6.94, -0.9, 40.11], [-11.31, 0.45, 40.1], [-9.01, 0.15, 39.09], [-12.19, -1.72, 39.11], [-7.96, 2.8, 38.08], [-9.63, -3.01, 38.06], [-8.04, -1.32, 37.13], [-12.41, -0.01, 37.13], [-11.98, -2.78, 36.77], [-9.62, 1.01, 36.82], [-7.28, 0.82, 35.89], [-10.37, -1.12, 35.76], [-11.1, -4.17, 34.75], [-7.97, -2.47, 34.81], [-13.2, -3.12, 33.55], [-10.73, 0.49, 33.81], [-10.13, -2.27, 33.31], [-7.94, 1.58, 33.55], [-12.14, -1.09, 32.5], [-8.49, -0.7, 32.51], [-4.72, 3.92, 44.54], [-13.24, -4.26, 44.54], [-4.83, -0.06, 43.52], [-2.4, 3.76, 43.53], [-1.94, 0.97, 43.41], [-6.33, 2.33, 43.41], [-3.99, 2.06, 42.46], [-13.93, -2.39, 42.47], [-1.1, -0.37, 41.35], [-4.64, -1.22, 41.35], [-3.17, 0.61, 40.33], [-14.28, -0.76, 40.35], [-13.72, -3.46, 40.11], [-4.53, 3.01, 40.1], [-2.23, 2.71, 39.09], [-5.41, 0.84, 39.11], [-14.74, 0.24, 38.08], [-2.85, -0.45, 38.06], [-1.24, 1.3, 37.07], [-5.64, 2.57, 37.15], [-5.25, -0.21, 36.82], [-2.8, 3.65, 36.81], [-14.0, -1.69, 35.88], [-3.63, 1.52, 35.94], [-6.33, 3.44, 34.83], [-1.19, 0.27, 34.72], [-6.43, -0.74, 33.91], [-4.06, 3.26, 33.88], [-3.58, 0.53, 33.64], [-14.57, -0.68, 33.68], [-5.65, 1.58, 32.84], [-2.0, 2.35, 32.83]], "largest_force_eV_per_A": 0.043}, "run_times": ["structure search with the learned potential PET-MAD and D3 (224 atoms): 416 s on 16 vCPUs (AMD EPYC).", "r²SCAN+rVV10 potentials and edges of a bulk crystal in our DFT code (16 atoms): 6 s on 16 vCPUs (AMD EPYC).", "HSE06 band edges of a bulk crystal in our DFT code (16 atoms): 13 s on 16 vCPUs (AMD EPYC).", "r²SCAN+rVV10 relaxation of a slab in our DFT code, 3 runs (64 to 224 atoms): 91 to 1,618 s each on 16 vCPUs (AMD EPYC, Intel Xeon).", "r²SCAN+rVV10 single point of a slab in our DFT code (224 atoms): 271 s on 60 vCPUs (Intel Xeon).", "r²SCAN+rVV10 single point of a slab in our DFT code, 2 runs (64 to 160 atoms): 62 to 207 s each on 16 vCPUs (AMD EPYC, Intel Xeon)."]}